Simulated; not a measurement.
{"formula": "Ge2Ta2O8(SO4)", "space_group": "Cc", "property": "elastic stiffness", "method": {"name": "r²SCAN, from the stresses under small strains with the atoms relaxed, at 0 K", "program": "dft", "known_error": "In our tests of r²SCAN on semiconductors and insulators without moments, the bulk modulus was typically 6% from the measured one (167 crystals), and the shear modulus 4%, mostly too high (57)."}, "notes": ["The values leave out spin–orbit coupling.", "The remaining notes are on the crystal's structure and ground state.", "In a wide-gap oxide of Ti, V, Nb, Ta, Mo or W, the gap in r²SCAN is typically 0 to 15% below the measured edge of absorption, by our tests.", "With spin–orbit coupling a gap in r²SCAN is usually too narrow, so it needn't be nearer the real one than the gap without."], "caution": "Some of these results are doubtful; see the notes after them.", "structure": {"cell": {"a": 15.599, "b": 8.957, "c": 9.35, "beta": 126.04}, "sites": [["Ge", "4a", 0, 0.0316, 0], ["Ge", "4a", 0.1438, 0.3919, 0.517], ["Ta", "4a", 0.1202, 0.2514, 0.841], ["Ta", "4a", 0.3889, 0.2609, 0.6722], ["S", "4a", 0.3609, 0.1065, 0.0084], ["O", "4a", 0.0221, 0.3272, 0.3392], ["O", "4a", 0.0769, 0.0875, 0.6758], ["O", "4a", 0.0759, 0.14, 0.963], ["O", "4a", 0.1537, 0.3694, 0.7096], ["O", "4a", 0.1509, 0.4189, 0.9887], ["O", "4a", 0.2383, 0.2861, 0.5216], ["O", "4a", 0.2721, 0.1789, 1.0027], ["O", "4a", 0.3541, 0.0544, 0.5296], ["O", "4a", 0.3494, 0.1347, 0.8448], ["O", "4a", 0.4093, 0.428, 0.8103], ["O", "4a", 0.4223, 0.3532, 0.5327], ["O", "4a", 0.4591, 0.1689, 0.1651]], "relaxed_in": "r²SCAN", "starting_structure": "a guess, made by putting other elements into another crystal's structure, and relaxing or resizing it with learned potentials"}, "values": {"bulk_modulus_GPa": null, "shear_modulus_GPa": null, "young_modulus_GPa": null, "poisson_ratio": null, "elastically_stable": null, "elastic_constants_GPa": null, "density_g_per_cm3": 4.6}, "ground_state": {"method": "r²SCAN", "program": "dft", "energy_above_hull_meV_per_atom": 5, "magnetic_order": "none"}, "notes_on_the_results": {"notes": ["A strain of about 1% moves atoms by up to 0.18 Å, too far for the stresses to be taken as linear in it, so there are no reliable elastic constants. The crystal is very soft along that motion, or unstable. Atoms of the site O2, counting that element's sites in the structure's order, move furthest, one of them roughly along [01−1], under the strain ε₂ = −1%, ε₄ = +1.5% (x along a and y in the plane of a and b).", "A linear fit to the stresses all the same gives, in GPa, C₁₁ = 138, C₁₂ = 58.4, C₁₃ = 44.9, C₂₂ = 132, C₂₃ = 43.9, C₃₃ = 46.8, C₄₄ = 33.7, C₅₅ = 33.8, C₆₆ = 44.6, C₁₅ = −6.0, C₂₅ = −12.0, C₃₅ = −12.3, C₄₆ = −11.7 (atoms relaxed under strains of about 1%, x along a and y in the plane of a and b). Hill's mean of those gives a bulk modulus of 55.0 GPa and a shear modulus of 29.3 GPa. These numbers may be far off, and don't count as results.", "The remaining notes are on the crystal's structure and ground state.", "The ground state's band edges weren't searched for again with spin–orbit coupling, so its gap with that may be too wide."]}, "run_times": {"this_property": ["r²SCAN relaxation in a fixed cell for the elastic constants, 8 runs (34 atoms, 45 k-points): from 55 s (7 steps) to 2.6 min (12 steps) on 16 vCPUs (AMD EPYC), summing to 12 min."]}}